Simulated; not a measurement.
{"series": "Thermal ALD on tetragonal WSi₂(112) from W(CO)6", "what_changes": "the co-reactant", "about": "These values are gathered from the members' own records, and the series may have further members that aren't given here. A pair of members is compared in the methods that have both. The methods disagree on it if two put it in opposite orders, each by more than any stated margin, and it's otherwise too close to tell if one is within that margin. Signs are counted likewise. A percentage is null where the mean size is within the margin. Agreement between methods doesn't show that they're right.", "quantities": [{"quantity": "the lowest temperature at which the film grows, limited or not, in K", "methods_and_checks": ["Our own mean-field simulations of thermal ALD on one face of the film, every 25 °C from 50 to 650 °C, with rate constants from plane-wave DFT: rev-vdW-DF2's structures and vibrations, and each functional's single points. Doses are 10 Pa of the precursor for 2 s and 100 Pa of each co-reactant for 10 s. optB88-vdW is close kin to rev-vdW-DF2, and RPBE has no dispersion, which can give a molecule a false barrier to landing. The model has only the film's own surface and buries free carbon only where a quantity says so, so it can miss the decomposition that ends a real window. It assumes that by-products never return, so that an uphill cycle can run, that a dose of Si or B limits itself, and that just one layer of a compound film can react in a cycle, and mixes freely. It also assumes that H and a co-reactant's own species don't crowd the precursor's, though in DFT's layers they do. Many windows rest on that, so a note gives rev-vdW-DF2's value with shared crowding where it differs. Each cycle has its own list of steps, whose choice can change a carbon-bearing precursor's growth hundreds of times, and decide whether there is any. A full layer can jam, since a step's products need their whole size in it, which can give a false lack of growth. Growth can be very sensitive to those sizes: making one residue 7% smaller cut one cycle's a hundredfold, and giving fragments that differ only in H their own sizes, in place of one, moved some onsets by over 200 K, in several functionals alike. Growth counts as the film's where it's near its composition, the precursor doesn't go on depositing with its residues, and no one foreign solid stays favoured, with over one atom a nm² of its foreign elements on the face, through all the doses (in unlimited growth, the precursor's) of the last cycle, or of most of the last ones where they swing. One usually is after some dose, so a real film may be impure. Growth doesn't count as self-limited where a longer dose of the precursor, or of a co-reactant with Al or Zn, was found to raise the deposit steeply, to several layers. All four functionals put every checked deposition from a halide, a carbonyl or RuO4 too far uphill, by about half of its enthalpy's mean size, so a lack of growth, or etching, may be false even where they agree. This model missed our pass mark against published processes (70% of each outcome right, and temperatures within 50 K, better than guessing their median and 75% in order). So did an earlier version, whose cases guided its changes. It ran at its own doses, on flat faces, and is fitted to no case, but wasn't built blind to any. Growth counted, self-limited or not, at any temperature that the paper tried, unless one foreign solid stayed favoured. The figures are rev-vdW-DF2's. Its new cases are too few for a pass. Of 6 processes that grew the metal, it grew it in 3, but all of those are just old cases with one more dose. In 6 that grew an oxide or a nitride, it grew no metal, but nothing else either. For 7 precursors, its temperatures of decomposition were a mean 219 K from the published ones (42% of the absolute temperature; +162 K with its sign), or 120 K (23%; +40 K) if their carbon can become graphite, against 85 K for guessing their median. Many of the published ones are only upper bounds, and one is disputed. On the old cases, which are no test of the changes, it grew the metal in 19 of the 24 that did (RPBE in 4, and rev-vdW-DF2 in 2 if every adsorbate crowds every other), and wrongly in 3 of the 11 that didn't. It was off by 78 K (16%; +58 K) in 18 lowest reported temperatures of growth, against 47 K for guessing, and by 267 K (50%; +255 K) in 8 of decomposition, or 126 K (24%; +37 K) with graphite, against 86 K. Temperatures outside 50 to 650 °C count as those ends, and without graphite 9 of the 15 precursors didn't decompose below 650 °C. Most of the processes that grew the metal burn the ligands of Ru, Rh or Ir, and none confirms the model's growth from a chloride, or of a silicide or an aluminide. The model also missed our pass mark on published processes for Co, Cu, Ni, Pt, W and four nitrides, with no silicide or aluminide among them. They were listed beforehand, but the model was then changed after runs on closely related cycles, and a few weren't calculated. In rev-vdW-DF2 it grew the metal in 13 of 15 that did (7 if every adsorbate crowds every other, and 4 in RPBE), though two of those were only a Cu precursor's own decomposition. The count stayed at 13 until more of nitrogen's steps were added, which made it 14, but that came after these results had been seen, so the gain is no test. It grew the metal in just 2 of 12 more that had been set aside as poorer tests. It grew a conducting nitride in 2 of 10 that did, and only from 450 °C. Of 28 that gave an oxide, another nitride or nothing, it wrongly grew the conductor in 11 (4 with that crowding), and nothing in 14. With O₂ or O₃ as the only co-reactant, all 12 processes of Co, Cu, Ni and W really gave oxides, but it gave the metal in 7. It was off by a mean 122 K (23% of the absolute temperature; +89 K with its sign) in 11 lowest reported temperatures of growth, most of all on the nitrides, against 79 K for guessing their median. In 11 temperatures of decomposition, many only bounds and none on Cu or Ni, it was off by 264 K (51%; +264 K), or 135 K (26%; +84 K) with graphite, against 66 K. Those figures count as 650 °C the 2 that didn't grow below that, and the 7 that didn't decompose (1 with graphite)."], "members": [{"member": "Si2H6", "note": "None up to 923 K in RPBE. With shared crowding, none. The cycles already deposit from 523 K in rev-vdW-DF2 (solid SiC), 548 K in r²SCAN+rVV10 (solid SiC) and 498 K in optB88-vdW (solid SiC), and only the favouring of that solid keeps this from counting. How much of it would form wasn't calculated. Any metal from the precursor by itself grows at this compound face's rates, though it would soon cover the face, so such growth may be false. The precursor's carbon has no sink in the model's main runs, so any that stays shuts the face, and limits the growth by assumption. A lack of deposition by the precursor alone, or a window's upper end, is therefore no sign that it's stable. In the other limit, if its carbon can also become graphite with no barrier, which may be too easy, the precursor alone first goes on depositing at 250 °C in rev-vdW-DF2. Only bare C atoms and chains become graphite, so any other fragments can jam the face, and delay that by over 100 K. Near or below the simulated amounts of Si*, DFT's layers rebuild the face or react, so their saturation is unsure, and a real face may go on reacting.", "rev-vdW-DF2": 673.0, "r²SCAN+rVV10": 873.0, "optB88-vdW": 698.0}, {"member": "Si3H8", "note": "None up to 923 K in RPBE. With shared crowding, none. The cycles already deposit from 523 K in rev-vdW-DF2 (solid SiC), 548 K in r²SCAN+rVV10 (solid SiC) and 498 K in optB88-vdW (solid SiC), and only the favouring of that solid keeps this from counting. How much of it would form wasn't calculated. Any metal from the precursor by itself grows at this compound face's rates, though it would soon cover the face, so such growth may be false. The precursor's carbon has no sink in the model's main runs, so any that stays shuts the face, and limits the growth by assumption. A lack of deposition by the precursor alone, or a window's upper end, is therefore no sign that it's stable. In the other limit, if its carbon can also become graphite with no barrier, which may be too easy, the precursor alone first goes on depositing at 250 °C in rev-vdW-DF2. Only bare C atoms and chains become graphite, so any other fragments can jam the face, and delay that by over 100 K. Near or below the simulated amounts of Si*, DFT's layers rebuild the face or react, so their saturation is unsure, and a real face may go on reacting.", "rev-vdW-DF2": 673.0, "r²SCAN+rVV10": 873.0, "optB88-vdW": 698.0}, {"member": "SiCl4 and then H2", "note": "None up to 923 K in rev-vdW-DF2, r²SCAN+rVV10, optB88-vdW and RPBE. Any metal from the precursor by itself grows at this compound face's rates, though it would soon cover the face, so such growth may be false. The precursor's carbon has no sink in the model's main runs, so any that stays shuts the face, and limits the growth by assumption. A lack of deposition by the precursor alone, or a window's upper end, is therefore no sign that it's stable. In the other limit, if its carbon can also become graphite with no barrier, which may be too easy, the precursor alone first goes on depositing at 250 °C in rev-vdW-DF2. Only bare C atoms and chains become graphite, so any other fragments can jam the face, and delay that by over 100 K."}, {"member": "SiH2Cl2", "note": "None up to 923 K in r²SCAN+rVV10 and RPBE. With shared crowding, none. Any metal from the precursor by itself grows at this compound face's rates, though it would soon cover the face, so such growth may be false. The precursor's carbon has no sink in the model's main runs, so any that stays shuts the face, and limits the growth by assumption. A lack of deposition by the precursor alone, or a window's upper end, is therefore no sign that it's stable. In the other limit, if its carbon can also become graphite with no barrier, which may be too easy, the precursor alone first goes on depositing at 250 °C in rev-vdW-DF2. Only bare C atoms and chains become graphite, so any other fragments can jam the face, and delay that by over 100 K.", "rev-vdW-DF2": 848.0, "optB88-vdW": 873.0}, {"member": "SiH2I2", "note": "None up to 923 K in r²SCAN+rVV10 and RPBE. With shared crowding, none. Any metal from the precursor by itself grows at this compound face's rates, though it would soon cover the face, so such growth may be false. The precursor's carbon has no sink in the model's main runs, so any that stays shuts the face, and limits the growth by assumption. A lack of deposition by the precursor alone, or a window's upper end, is therefore no sign that it's stable. In the other limit, if its carbon can also become graphite with no barrier, which may be too easy, the precursor alone first goes on depositing at 250 °C in rev-vdW-DF2. Only bare C atoms and chains become graphite, so any other fragments can jam the face, and delay that by over 100 K. Near or below the simulated amounts of I*, DFT's layers rebuild the face or react, so their saturation is unsure, and a real face may go on reacting.", "rev-vdW-DF2": 748.0, "optB88-vdW": 773.0}, {"member": "SiH3CH3", "note": "None up to 923 K in r²SCAN+rVV10 and RPBE. With shared crowding, none. The cycles already deposit from 698 K in rev-vdW-DF2 (solid SiC), 648 K in r²SCAN+rVV10 (solid SiC) and 698 K in optB88-vdW (solid SiC), and only the favouring of that solid keeps this from counting. How much of it would form wasn't calculated. Any metal from the precursor by itself grows at this compound face's rates, though it would soon cover the face, so such growth may be false. The precursor's carbon has no sink in the model's main runs, so any that stays shuts the face, and limits the growth by assumption. A lack of deposition by the precursor alone, or a window's upper end, is therefore no sign that it's stable. In the other limit, if its carbon can also become graphite with no barrier, which may be too easy, the precursor alone first goes on depositing at 250 °C in rev-vdW-DF2. Only bare C atoms and chains become graphite, so any other fragments can jam the face, and delay that by over 100 K. Near or below the simulated amounts of CHC* and Si*, DFT's layers rebuild the face or react, so their saturation is unsure, and a real face may go on reacting.", "rev-vdW-DF2": 898.0, "optB88-vdW": 848.0}, {"member": "SiH3Cl", "note": "None up to 923 K in r²SCAN+rVV10 and RPBE. With shared crowding, none. The cycles already deposit from 523 K in rev-vdW-DF2 (solid SiC), 548 K in r²SCAN+rVV10 (solid SiC) and 498 K in optB88-vdW (solid SiC), and only the favouring of that solid keeps this from counting. How much of it would form wasn't calculated. Any metal from the precursor by itself grows at this compound face's rates, though it would soon cover the face, so such growth may be false. The precursor's carbon has no sink in the model's main runs, so any that stays shuts the face, and limits the growth by assumption. A lack of deposition by the precursor alone, or a window's upper end, is therefore no sign that it's stable. In the other limit, if its carbon can also become graphite with no barrier, which may be too easy, the precursor alone first goes on depositing at 250 °C in rev-vdW-DF2. Only bare C atoms and chains become graphite, so any other fragments can jam the face, and delay that by over 100 K. Near or below the simulated amounts of Si*, DFT's layers rebuild the face or react, so their saturation is unsure, and a real face may go on reacting.", "rev-vdW-DF2": 673.0, "optB88-vdW": 698.0}, {"member": "SiH3N(CH3)2", "note": "None up to 923 K in r²SCAN+rVV10 and RPBE. With shared crowding, none. The cycles already deposit from 523 K in rev-vdW-DF2 (solid SiC), 548 K in r²SCAN+rVV10 (solid SiC) and 523 K in optB88-vdW (solid SiC), and only the favouring of that solid keeps this from counting. How much of it would form wasn't calculated. Any metal from the precursor by itself grows at this compound face's rates, though it would soon cover the face, so such growth may be false. The precursor's carbon has no sink in the model's main runs, so any that stays shuts the face, and limits the growth by assumption. A lack of deposition by the precursor alone, or a window's upper end, is therefore no sign that it's stable. In the other limit, if its carbon can also become graphite with no barrier, which may be too easy, the precursor alone first goes on depositing at 250 °C in rev-vdW-DF2. Only bare C atoms and chains become graphite, so any other fragments can jam the face, and delay that by over 100 K. Near or below the simulated amounts of CHC* and Si*, DFT's layers rebuild the face or react, so their saturation is unsure, and a real face may go on reacting.", "rev-vdW-DF2": 898.0, "optB88-vdW": 848.0}, {"member": "SiH4", "note": "None up to 923 K in RPBE. With shared crowding, none. The cycles already deposit from 523 K in rev-vdW-DF2 (solid SiC), 548 K in r²SCAN+rVV10 (solid SiC) and 498 K in optB88-vdW (solid SiC), and only the favouring of that solid keeps this from counting. How much of it would form wasn't calculated. Any metal from the precursor by itself grows at this compound face's rates, though it would soon cover the face, so such growth may be false. The precursor's carbon has no sink in the model's main runs, so any that stays shuts the face, and limits the growth by assumption. A lack of deposition by the precursor alone, or a window's upper end, is therefore no sign that it's stable. In the other limit, if its carbon can also become graphite with no barrier, which may be too easy, the precursor alone first goes on depositing at 250 °C in rev-vdW-DF2. Only bare C atoms and chains become graphite, so any other fragments can jam the face, and delay that by over 100 K. Near or below the simulated amounts of Si*, DFT's layers rebuild the face or react, so their saturation is unsure, and a real face may go on reacting.", "rev-vdW-DF2": 673.0, "r²SCAN+rVV10": 873.0, "optB88-vdW": 698.0}, {"member": "SiH4 and then H2", "note": "None up to 923 K in RPBE. With shared crowding, none. The cycles already deposit from 498 K in rev-vdW-DF2 (solid SiC), 548 K in r²SCAN+rVV10 (solid SiC) and 498 K in optB88-vdW (solid SiC), and only the favouring of that solid keeps this from counting. How much of it would form wasn't calculated. Any metal from the precursor by itself grows at this compound face's rates, though it would soon cover the face, so such growth may be false. The precursor's carbon has no sink in the model's main runs, so any that stays shuts the face, and limits the growth by assumption. A lack of deposition by the precursor alone, or a window's upper end, is therefore no sign that it's stable. In the other limit, if its carbon can also become graphite with no barrier, which may be too easy, the precursor alone first goes on depositing at 250 °C in rev-vdW-DF2. Only bare C atoms and chains become graphite, so any other fragments can jam the face, and delay that by over 100 K. Near or below the simulated amounts of Si*, DFT's layers rebuild the face or react, so their saturation is unsure, and a real face may go on reacting.", "rev-vdW-DF2": 673.0, "r²SCAN+rVV10": 873.0, "optB88-vdW": 698.0}, {"member": "SiHCl3 and then H2", "note": "None up to 923 K in rev-vdW-DF2, r²SCAN+rVV10, optB88-vdW and RPBE. With shared crowding, 773 K. Any metal from the precursor by itself grows at this compound face's rates, though it would soon cover the face, so such growth may be false. The precursor's carbon has no sink in the model's main runs, so any that stays shuts the face, and limits the growth by assumption. A lack of deposition by the precursor alone, or a window's upper end, is therefore no sign that it's stable. In the other limit, if its carbon can also become graphite with no barrier, which may be too easy, the precursor alone first goes on depositing at 250 °C in rev-vdW-DF2. Only bare C atoms and chains become graphite, so any other fragments can jam the face, and delay that by over 100 K."}], "agreement": {"margin": 25.0, "all methods": {"on_each_member's_sign": {"agree": 9, "disagree": 0}, "on_each_pair's_order": {"agree": 23, "disagree": 0, "too_close_to_tell": 13}}, "optB88-vdW against rev-vdW-DF2": {"on_each_member's_sign": {"agree": 9, "disagree": 0}, "on_each_pair's_order": {"agree": 23, "disagree": 0, "too_close_to_tell": 13}, "mean_difference": 8.33, "mean_absolute_difference_as_percent_of_the_mean_size": 4.1, "mean_absolute_difference_in_changes_between_members_as_percent_of_their_mean_size": 26.3}, "r²SCAN+rVV10 against rev-vdW-DF2": {"on_each_member's_sign": {"agree": 4, "disagree": 0}, "on_each_pair's_order": {"agree": 0, "disagree": 0, "too_close_to_tell": 6}, "mean_difference": 200.0, "mean_absolute_difference_as_percent_of_the_mean_size": 29.7, "mean_absolute_difference_in_changes_between_members_as_percent_of_their_mean_size": null}}}, {"quantity": "the width of the film's window of self-limited growth up to 400 °C, in K (25 for each temperature in it)", "methods_and_checks": ["Our own mean-field simulations of thermal ALD on one face of the film, every 25 °C from 50 to 650 °C, with rate constants from plane-wave DFT: rev-vdW-DF2's structures and vibrations, and each functional's single points. Doses are 10 Pa of the precursor for 2 s and 100 Pa of each co-reactant for 10 s. optB88-vdW is close kin to rev-vdW-DF2, and RPBE has no dispersion, which can give a molecule a false barrier to landing. The model has only the film's own surface and buries free carbon only where a quantity says so, so it can miss the decomposition that ends a real window. It assumes that by-products never return, so that an uphill cycle can run, that a dose of Si or B limits itself, and that just one layer of a compound film can react in a cycle, and mixes freely. It also assumes that H and a co-reactant's own species don't crowd the precursor's, though in DFT's layers they do. Many windows rest on that, so a note gives rev-vdW-DF2's value with shared crowding where it differs. Each cycle has its own list of steps, whose choice can change a carbon-bearing precursor's growth hundreds of times, and decide whether there is any. A full layer can jam, since a step's products need their whole size in it, which can give a false lack of growth. Growth can be very sensitive to those sizes: making one residue 7% smaller cut one cycle's a hundredfold, and giving fragments that differ only in H their own sizes, in place of one, moved some onsets by over 200 K, in several functionals alike. Growth counts as the film's where it's near its composition, the precursor doesn't go on depositing with its residues, and no one foreign solid stays favoured, with over one atom a nm² of its foreign elements on the face, through all the doses (in unlimited growth, the precursor's) of the last cycle, or of most of the last ones where they swing. One usually is after some dose, so a real film may be impure. Growth doesn't count as self-limited where a longer dose of the precursor, or of a co-reactant with Al or Zn, was found to raise the deposit steeply, to several layers. All four functionals put every checked deposition from a halide, a carbonyl or RuO4 too far uphill, by about half of its enthalpy's mean size, so a lack of growth, or etching, may be false even where they agree. This model missed our pass mark against published processes (70% of each outcome right, and temperatures within 50 K, better than guessing their median and 75% in order). So did an earlier version, whose cases guided its changes. It ran at its own doses, on flat faces, and is fitted to no case, but wasn't built blind to any. Growth counted, self-limited or not, at any temperature that the paper tried, unless one foreign solid stayed favoured. The figures are rev-vdW-DF2's. Its new cases are too few for a pass. Of 6 processes that grew the metal, it grew it in 3, but all of those are just old cases with one more dose. In 6 that grew an oxide or a nitride, it grew no metal, but nothing else either. For 7 precursors, its temperatures of decomposition were a mean 219 K from the published ones (42% of the absolute temperature; +162 K with its sign), or 120 K (23%; +40 K) if their carbon can become graphite, against 85 K for guessing their median. Many of the published ones are only upper bounds, and one is disputed. On the old cases, which are no test of the changes, it grew the metal in 19 of the 24 that did (RPBE in 4, and rev-vdW-DF2 in 2 if every adsorbate crowds every other), and wrongly in 3 of the 11 that didn't. It was off by 78 K (16%; +58 K) in 18 lowest reported temperatures of growth, against 47 K for guessing, and by 267 K (50%; +255 K) in 8 of decomposition, or 126 K (24%; +37 K) with graphite, against 86 K. Temperatures outside 50 to 650 °C count as those ends, and without graphite 9 of the 15 precursors didn't decompose below 650 °C. Most of the processes that grew the metal burn the ligands of Ru, Rh or Ir, and none confirms the model's growth from a chloride, or of a silicide or an aluminide. The model also missed our pass mark on published processes for Co, Cu, Ni, Pt, W and four nitrides, with no silicide or aluminide among them. They were listed beforehand, but the model was then changed after runs on closely related cycles, and a few weren't calculated. In rev-vdW-DF2 it grew the metal in 13 of 15 that did (7 if every adsorbate crowds every other, and 4 in RPBE), though two of those were only a Cu precursor's own decomposition. The count stayed at 13 until more of nitrogen's steps were added, which made it 14, but that came after these results had been seen, so the gain is no test. It grew the metal in just 2 of 12 more that had been set aside as poorer tests. It grew a conducting nitride in 2 of 10 that did, and only from 450 °C. Of 28 that gave an oxide, another nitride or nothing, it wrongly grew the conductor in 11 (4 with that crowding), and nothing in 14. With O₂ or O₃ as the only co-reactant, all 12 processes of Co, Cu, Ni and W really gave oxides, but it gave the metal in 7. It was off by a mean 122 K (23% of the absolute temperature; +89 K with its sign) in 11 lowest reported temperatures of growth, most of all on the nitrides, against 79 K for guessing their median. In 11 temperatures of decomposition, many only bounds and none on Cu or Ni, it was off by 264 K (51%; +264 K), or 135 K (26%; +84 K) with graphite, against 66 K. Those figures count as 650 °C the 2 that didn't grow below that, and the 7 that didn't decompose (1 with graphite)."], "members": [{"member": "Si2H6", "note": "Any metal from the precursor by itself grows at this compound face's rates, though it would soon cover the face, so such growth may be false. The precursor's carbon has no sink in the model's main runs, so any that stays shuts the face, and limits the growth by assumption. A lack of deposition by the precursor alone, or a window's upper end, is therefore no sign that it's stable. In the other limit, if its carbon can also become graphite with no barrier, which may be too easy, the precursor alone first goes on depositing at 250 °C in rev-vdW-DF2. Only bare C atoms and chains become graphite, so any other fragments can jam the face, and delay that by over 100 K. Near or below the simulated amounts of Si*, DFT's layers rebuild the face or react, so their saturation is unsure, and a real face may go on reacting.", "rev-vdW-DF2": 0.0, "r²SCAN+rVV10": 0.0, "optB88-vdW": 0.0, "RPBE": 0.0}, {"member": "Si3H8", "note": "Any metal from the precursor by itself grows at this compound face's rates, though it would soon cover the face, so such growth may be false. The precursor's carbon has no sink in the model's main runs, so any that stays shuts the face, and limits the growth by assumption. A lack of deposition by the precursor alone, or a window's upper end, is therefore no sign that it's stable. In the other limit, if its carbon can also become graphite with no barrier, which may be too easy, the precursor alone first goes on depositing at 250 °C in rev-vdW-DF2. Only bare C atoms and chains become graphite, so any other fragments can jam the face, and delay that by over 100 K. Near or below the simulated amounts of Si*, DFT's layers rebuild the face or react, so their saturation is unsure, and a real face may go on reacting.", "rev-vdW-DF2": 0.0, "r²SCAN+rVV10": 0.0, "optB88-vdW": 0.0, "RPBE": 0.0}, {"member": "SiCl4 and then H2", "note": "Any metal from the precursor by itself grows at this compound face's rates, though it would soon cover the face, so such growth may be false. The precursor's carbon has no sink in the model's main runs, so any that stays shuts the face, and limits the growth by assumption. A lack of deposition by the precursor alone, or a window's upper end, is therefore no sign that it's stable. In the other limit, if its carbon can also become graphite with no barrier, which may be too easy, the precursor alone first goes on depositing at 250 °C in rev-vdW-DF2. Only bare C atoms and chains become graphite, so any other fragments can jam the face, and delay that by over 100 K.", "rev-vdW-DF2": 0.0, "r²SCAN+rVV10": 0.0, "optB88-vdW": 0.0, "RPBE": 0.0}, {"member": "SiH2Cl2", "note": "Any metal from the precursor by itself grows at this compound face's rates, though it would soon cover the face, so such growth may be false. The precursor's carbon has no sink in the model's main runs, so any that stays shuts the face, and limits the growth by assumption. A lack of deposition by the precursor alone, or a window's upper end, is therefore no sign that it's stable. In the other limit, if its carbon can also become graphite with no barrier, which may be too easy, the precursor alone first goes on depositing at 250 °C in rev-vdW-DF2. Only bare C atoms and chains become graphite, so any other fragments can jam the face, and delay that by over 100 K.", "rev-vdW-DF2": 0.0, "r²SCAN+rVV10": 0.0, "optB88-vdW": 0.0, "RPBE": 0.0}, {"member": "SiH2I2", "note": "Any metal from the precursor by itself grows at this compound face's rates, though it would soon cover the face, so such growth may be false. The precursor's carbon has no sink in the model's main runs, so any that stays shuts the face, and limits the growth by assumption. A lack of deposition by the precursor alone, or a window's upper end, is therefore no sign that it's stable. In the other limit, if its carbon can also become graphite with no barrier, which may be too easy, the precursor alone first goes on depositing at 250 °C in rev-vdW-DF2. Only bare C atoms and chains become graphite, so any other fragments can jam the face, and delay that by over 100 K. Near or below the simulated amounts of I*, DFT's layers rebuild the face or react, so their saturation is unsure, and a real face may go on reacting.", "rev-vdW-DF2": 0.0, "r²SCAN+rVV10": 0.0, "optB88-vdW": 0.0, "RPBE": 0.0}, {"member": "SiH3CH3", "note": "Any metal from the precursor by itself grows at this compound face's rates, though it would soon cover the face, so such growth may be false. The precursor's carbon has no sink in the model's main runs, so any that stays shuts the face, and limits the growth by assumption. A lack of deposition by the precursor alone, or a window's upper end, is therefore no sign that it's stable. In the other limit, if its carbon can also become graphite with no barrier, which may be too easy, the precursor alone first goes on depositing at 250 °C in rev-vdW-DF2. Only bare C atoms and chains become graphite, so any other fragments can jam the face, and delay that by over 100 K. Near or below the simulated amounts of CHC* and Si*, DFT's layers rebuild the face or react, so their saturation is unsure, and a real face may go on reacting.", "rev-vdW-DF2": 0.0, "r²SCAN+rVV10": 0.0, "optB88-vdW": 0.0, "RPBE": 0.0}, {"member": "SiH3Cl", "note": "Any metal from the precursor by itself grows at this compound face's rates, though it would soon cover the face, so such growth may be false. The precursor's carbon has no sink in the model's main runs, so any that stays shuts the face, and limits the growth by assumption. A lack of deposition by the precursor alone, or a window's upper end, is therefore no sign that it's stable. In the other limit, if its carbon can also become graphite with no barrier, which may be too easy, the precursor alone first goes on depositing at 250 °C in rev-vdW-DF2. Only bare C atoms and chains become graphite, so any other fragments can jam the face, and delay that by over 100 K. Near or below the simulated amounts of Si*, DFT's layers rebuild the face or react, so their saturation is unsure, and a real face may go on reacting.", "rev-vdW-DF2": 0.0, "r²SCAN+rVV10": 0.0, "optB88-vdW": 0.0, "RPBE": 0.0}, {"member": "SiH3N(CH3)2", "note": "Any metal from the precursor by itself grows at this compound face's rates, though it would soon cover the face, so such growth may be false. The precursor's carbon has no sink in the model's main runs, so any that stays shuts the face, and limits the growth by assumption. A lack of deposition by the precursor alone, or a window's upper end, is therefore no sign that it's stable. In the other limit, if its carbon can also become graphite with no barrier, which may be too easy, the precursor alone first goes on depositing at 250 °C in rev-vdW-DF2. Only bare C atoms and chains become graphite, so any other fragments can jam the face, and delay that by over 100 K. Near or below the simulated amounts of CHC* and Si*, DFT's layers rebuild the face or react, so their saturation is unsure, and a real face may go on reacting.", "rev-vdW-DF2": 0.0, "r²SCAN+rVV10": 0.0, "optB88-vdW": 0.0, "RPBE": 0.0}, {"member": "SiH4", "note": "Any metal from the precursor by itself grows at this compound face's rates, though it would soon cover the face, so such growth may be false. The precursor's carbon has no sink in the model's main runs, so any that stays shuts the face, and limits the growth by assumption. A lack of deposition by the precursor alone, or a window's upper end, is therefore no sign that it's stable. In the other limit, if its carbon can also become graphite with no barrier, which may be too easy, the precursor alone first goes on depositing at 250 °C in rev-vdW-DF2. Only bare C atoms and chains become graphite, so any other fragments can jam the face, and delay that by over 100 K. Near or below the simulated amounts of Si*, DFT's layers rebuild the face or react, so their saturation is unsure, and a real face may go on reacting.", "rev-vdW-DF2": 0.0, "r²SCAN+rVV10": 0.0, "optB88-vdW": 0.0, "RPBE": 0.0}, {"member": "SiH4 and then H2", "note": "Any metal from the precursor by itself grows at this compound face's rates, though it would soon cover the face, so such growth may be false. The precursor's carbon has no sink in the model's main runs, so any that stays shuts the face, and limits the growth by assumption. A lack of deposition by the precursor alone, or a window's upper end, is therefore no sign that it's stable. In the other limit, if its carbon can also become graphite with no barrier, which may be too easy, the precursor alone first goes on depositing at 250 °C in rev-vdW-DF2. Only bare C atoms and chains become graphite, so any other fragments can jam the face, and delay that by over 100 K. Near or below the simulated amounts of Si*, DFT's layers rebuild the face or react, so their saturation is unsure, and a real face may go on reacting.", "rev-vdW-DF2": 0.0, "r²SCAN+rVV10": 0.0, "optB88-vdW": 0.0, "RPBE": 0.0}, {"member": "SiHCl3 and then H2", "note": "Any metal from the precursor by itself grows at this compound face's rates, though it would soon cover the face, so such growth may be false. The precursor's carbon has no sink in the model's main runs, so any that stays shuts the face, and limits the growth by assumption. A lack of deposition by the precursor alone, or a window's upper end, is therefore no sign that it's stable. In the other limit, if its carbon can also become graphite with no barrier, which may be too easy, the precursor alone first goes on depositing at 250 °C in rev-vdW-DF2. Only bare C atoms and chains become graphite, so any other fragments can jam the face, and delay that by over 100 K.", "rev-vdW-DF2": 0.0, "r²SCAN+rVV10": 0.0, "optB88-vdW": 0.0, "RPBE": 0.0}], "agreement": {"margin": 25.0, "all methods but RPBE": {"on_each_member's_sign": {"agree": 0, "disagree": 0, "too_close_to_tell": 11}, "on_each_pair's_order": {"agree": 0, "disagree": 0, "too_close_to_tell": 55}}, "all methods": {"on_each_member's_sign": {"agree": 0, "disagree": 0, "too_close_to_tell": 11}, "on_each_pair's_order": {"agree": 0, "disagree": 0, "too_close_to_tell": 55}}, "r²SCAN+rVV10 against rev-vdW-DF2": {"on_each_member's_sign": {"agree": 0, "disagree": 0, "too_close_to_tell": 11}, "on_each_pair's_order": {"agree": 0, "disagree": 0, "too_close_to_tell": 55}, "mean_difference": 0.0, "mean_absolute_difference_as_percent_of_the_mean_size": null, "mean_absolute_difference_in_changes_between_members_as_percent_of_their_mean_size": null}, "optB88-vdW against rev-vdW-DF2": {"on_each_member's_sign": {"agree": 0, "disagree": 0, "too_close_to_tell": 11}, "on_each_pair's_order": {"agree": 0, "disagree": 0, "too_close_to_tell": 55}, "mean_difference": 0.0, "mean_absolute_difference_as_percent_of_the_mean_size": null, "mean_absolute_difference_in_changes_between_members_as_percent_of_their_mean_size": null}, "RPBE against rev-vdW-DF2": {"on_each_member's_sign": {"agree": 0, "disagree": 0, "too_close_to_tell": 11}, "on_each_pair's_order": {"agree": 0, "disagree": 0, "too_close_to_tell": 55}, "mean_difference": 0.0, "mean_absolute_difference_as_percent_of_the_mean_size": null, "mean_absolute_difference_in_changes_between_members_as_percent_of_their_mean_size": null}}}]}